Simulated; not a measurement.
{"series": "Adsorption of the compounds MMe3 on hydroxylated monoclinic HfO₂(-111), with 2.3 terminal OH and 2.3 bridging OH per nm², beyond DFT", "what_changes": "the central atom M", "about": "These values are gathered from the members' own records, and the series may have further members that aren't given here. A pair of members is compared in the methods that have both. The methods disagree on it if two put it in opposite orders, each by more than any stated margin, and it's otherwise too close to tell if one is within that margin. Signs are counted likewise. A percentage is null where the mean size is within the margin. Agreement between methods doesn't show that they're right.", "quantities": [{"quantity": "adsorption energy, in eV", "methods_and_checks": ["Plane-wave PAW DFT, with one adsorbate in a periodic slab's cell. A learned potential proposed the poses, r²SCAN+rVV10 relaxed the best, and the other functionals took its lowest structure, which they relaxed again on metals and left as it was elsewhere, so another form may be lower in them. Each value is for the lowest structure found in which the adsorbate stays whole, counted from the clean slab and the free adsorbate, and is negative for binding. A member that reacted in every start, or in effect in its lowest structure, is missing. Reactions weren't searched for and no barrier was calculated, so a member with no remark on a lower product may be only metastable too. Members can also differ in their cell, as each one's coverage shows, and unlike surfaces in their slab's thickness and in how fully they're ended. The methods beyond DFT are single points on r²SCAN+rVV10's structures. The RPA takes the whole slab and PBEsol's orbitals, and rSE adds renormalised single excitations. A CCSD(T)-corrected value is RPA+rSE's on the slab, or failing that r²SCAN+rVV10's, plus CCSD(T)'s difference from it on a capped cluster."], "members": [{"member": "AlMe3", "note": "0.8 per nm²; C bonded to the surface's Hf at 2.42 Å; counted from the monomer, though its vapour can be largely dimers; in r²SCAN+rVV10 its class is unchecked against measurements; in RPA+rSE its class is unchecked against measurements", "RPA+rSE": -1.99, "RPA": -1.83, "r²SCAN+rVV10": -2.17, "rev-vdW-DF2": -1.65, "RPBE-D3": -1.48, "HSE06-D3": -2.23, "ωB97M-V": -2.16}, {"member": "GaMe3", "note": "0.8 per nm²; Ga bonded to the surface's O at 2.07 Å; in r²SCAN+rVV10 its class is unchecked against measurements; in RPA+rSE its class is unchecked against measurements", "RPA+rSE": -1.33, "RPA": -1.1, "r²SCAN+rVV10": -1.34, "rev-vdW-DF2": -0.99, "RPBE-D3": -0.95, "HSE06-D3": -1.36, "ωB97M-V": -1.35}, {"member": "InMe3", "note": "0.8 per nm²; C bonded to the surface's Hf at 2.41 Å; in r²SCAN+rVV10 its class is unchecked against measurements; in RPA+rSE its class is unchecked against measurements", "RPA+rSE": -1.37, "RPA": -1.1, "r²SCAN+rVV10": -1.47, "rev-vdW-DF2": -0.96, "RPBE-D3": -0.81, "HSE06-D3": -1.41, "ωB97M-V": -1.43}], "agreement": {"margin": 0.05, "all methods": {"on_each_member's_sign": {"agree": 3, "disagree": 0}, "on_each_pair's_order": {"agree": 2, "disagree": 1}}, "RPA against RPA+rSE": {"on_each_member's_sign": {"agree": 3, "disagree": 0}, "on_each_pair's_order": {"agree": 2, "disagree": 0, "too_close_to_tell": 1}, "mean_difference": 0.22, "mean_absolute_difference_as_percent_of_the_mean_size": 14.1, "mean_absolute_difference_in_changes_between_members_as_percent_of_their_mean_size": 16.7}, "r²SCAN+rVV10 against RPA+rSE": {"on_each_member's_sign": {"agree": 3, "disagree": 0}, "on_each_pair's_order": {"agree": 2, "disagree": 0, "too_close_to_tell": 1}, "mean_difference": -0.0967, "mean_absolute_difference_as_percent_of_the_mean_size": 6.2, "mean_absolute_difference_in_changes_between_members_as_percent_of_their_mean_size": 25.8}, "rev-vdW-DF2 against RPA+rSE": {"on_each_member's_sign": {"agree": 3, "disagree": 0}, "on_each_pair's_order": {"agree": 2, "disagree": 0, "too_close_to_tell": 1}, "mean_difference": 0.363, "mean_absolute_difference_as_percent_of_the_mean_size": 23.2, "mean_absolute_difference_in_changes_between_members_as_percent_of_their_mean_size": 10.6}, "RPBE-D3 against RPA+rSE": {"on_each_member's_sign": {"agree": 3, "disagree": 0}, "on_each_pair's_order": {"agree": 2, "disagree": 0, "too_close_to_tell": 1}, "mean_difference": 0.483, "mean_absolute_difference_as_percent_of_the_mean_size": 30.9, "mean_absolute_difference_in_changes_between_members_as_percent_of_their_mean_size": 27.3}, "HSE06-D3 against RPA+rSE": {"on_each_member's_sign": {"agree": 3, "disagree": 0}, "on_each_pair's_order": {"agree": 2, "disagree": 0, "too_close_to_tell": 1}, "mean_difference": -0.103, "mean_absolute_difference_as_percent_of_the_mean_size": 6.6, "mean_absolute_difference_in_changes_between_members_as_percent_of_their_mean_size": 31.8}, "ωB97M-V against RPA+rSE": {"on_each_member's_sign": {"agree": 3, "disagree": 0}, "on_each_pair's_order": {"agree": 2, "disagree": 0, "too_close_to_tell": 1}, "mean_difference": -0.0833, "mean_absolute_difference_as_percent_of_the_mean_size": 5.3, "mean_absolute_difference_in_changes_between_members_as_percent_of_their_mean_size": 22.7}}}]}